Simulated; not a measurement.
{"series": "Adsorption of compounds of W on bare bixbyite Y₂O₃(111)", "what_changes": "the ligands", "about": "These values are gathered from the members' own records, and the series may have further members that aren't given here. A pair of members is compared in the methods that have both. The methods disagree on it if two put it in opposite orders, each by more than any stated margin, and it's otherwise too close to tell if one is within that margin. Signs are counted likewise. A percentage is null where the mean size is within the margin. Agreement between methods doesn't show that they're right.", "quantities": [{"quantity": "adsorption energy, in eV", "methods_and_checks": ["Plane-wave PAW DFT, with one adsorbate in a periodic slab's cell. A learned potential proposed the poses, r²SCAN+rVV10 relaxed the best, and the other functionals took its lowest structure, which they relaxed again on metals and left as it was elsewhere, so another form may be lower in them. Each value is for the lowest structure found in which the adsorbate stays whole, counted from the clean slab and the free adsorbate, and is negative for binding. A member that reacted in every start, or in effect in its lowest structure, is missing. Reactions weren't searched for and no barrier was calculated, so a member with no remark on a lower product may be only metastable too. Members can also differ in their cell, as each one's coverage shows, and unlike surfaces in their slab's thickness and in how fully they're ended."], "members": [{"member": "WCl5", "note": "0.5 per nm²; W bonded to the surface's O at 1.82 Å; its class is unchecked against measurements", "r²SCAN+rVV10": -4.41, "rev-vdW-DF2": -3.92, "RPBE-D3": -3.77, "HSE06-D3": -4.69, "ωB97M-V": -4.6}, {"member": "WF6", "note": "0.5 per nm²; W bonded to the surface's O at 1.84 Å; its class is unchecked against measurements", "r²SCAN+rVV10": -3.22, "rev-vdW-DF2": -2.74, "RPBE-D3": -2.38, "HSE06-D3": -3.25, "ωB97M-V": -3.26}, {"member": "W(CO)6", "note": "0.5 per nm²; O bonded to the surface's Y at 2.37 Å; its class is unchecked against measurements", "r²SCAN+rVV10": -2.13, "rev-vdW-DF2": -1.73, "RPBE-D3": -1.31, "HSE06-D3": -2.28, "ωB97M-V": -2.06}, {"member": "W(NtBu)2(NMe2)2", "note": "0.5 per nm²; W bonded to the surface's O at 2.06 Å; its class is unchecked against measurements", "r²SCAN+rVV10": -2.76, "rev-vdW-DF2": -2.22, "RPBE-D3": -2.09, "HSE06-D3": -2.96, "ωB97M-V": -2.9}], "agreement": {"margin": 0.05, "all methods": {"on_each_member's_sign": {"agree": 4, "disagree": 0}, "on_each_pair's_order": {"agree": 6, "disagree": 0}}, "rev-vdW-DF2 against r²SCAN+rVV10": {"on_each_member's_sign": {"agree": 4, "disagree": 0}, "on_each_pair's_order": {"agree": 6, "disagree": 0}, "mean_difference": 0.477, "mean_absolute_difference_as_percent_of_the_mean_size": 15.3, "mean_absolute_difference_in_changes_between_members_as_percent_of_their_mean_size": 5.9}, "RPBE-D3 against r²SCAN+rVV10": {"on_each_member's_sign": {"agree": 4, "disagree": 0}, "on_each_pair's_order": {"agree": 6, "disagree": 0}, "mean_difference": 0.743, "mean_absolute_difference_as_percent_of_the_mean_size": 23.7, "mean_absolute_difference_in_changes_between_members_as_percent_of_their_mean_size": 10.3}, "HSE06-D3 against r²SCAN+rVV10": {"on_each_member's_sign": {"agree": 4, "disagree": 0}, "on_each_pair's_order": {"agree": 6, "disagree": 0}, "mean_difference": -0.165, "mean_absolute_difference_as_percent_of_the_mean_size": 5.3, "mean_absolute_difference_in_changes_between_members_as_percent_of_their_mean_size": 11.0}, "ωB97M-V against r²SCAN+rVV10": {"on_each_member's_sign": {"agree": 4, "disagree": 0}, "on_each_pair's_order": {"agree": 6, "disagree": 0}, "mean_difference": -0.075, "mean_absolute_difference_as_percent_of_the_mean_size": 3.5, "mean_absolute_difference_in_changes_between_members_as_percent_of_their_mean_size": 12.1}}}]}